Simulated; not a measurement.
{"title": "Ordered monolayers of R–SH (R = octadecyl) on bare CoSi₂(111), ending in a Si–Co–Si trilayer", "method": "Plane-wave PAW DFT in VASP 6.6.1, at 0 K with no vibrations. rev-vdW-DF2 relaxed the structures, and r²SCAN+rVV10, optB88-vdW and BEEF-vdW are single points on those. The three vdW-DFs use VASP's recommended PAW datasets at 500 eV, and r²SCAN+rVV10 harder ones at 600 eV. The single points have real-space projectors, a dipole correction and on a metal a finer mesh of k-points than the relaxations. Smearing is Gaussian, of 0.15 eV on a metal and otherwise 0.03, and energies are extrapolated to none. At each density, rigid molecules with extended chains were packed from random starts, the learned potential PET-MAD-S with D3 relaxed and varied the best of those, and DFT relaxed the lowest few. The free molecule is the lowest of up to four conformers, with its chain extended. Where a layer seemed to lie too high it had a further start, which was built from a like layer with another tail or on a like face, or came from a longer search on the potential.", "known_errors": "This kind of calculation missed our marks against measured monolayers, each of which was compared at its measured density, or else at the one with the lowest energy per molecule. For 33 layers the change of work function was off by 0.5 to 0.6 eV (69 to 87%, by the functional), mostly too negative, which is about as poor as guessing one value. Only 8 of those were measured from a clean face, and there rev-vdW-DF2 was off by 0.4 eV (56%). The tilts of 22 were off by 23° (109%), mostly too large. The thicknesses of 13 were off by 18%, and the densities of 18 by 19%, both mostly too small. The energies are unchecked. A second, harder search of 55 random layers found a packing over 0.1 eV lower for 3 of them, by up to 0.3 eV (16%). It moved their changes of work function, which depend strongly on the packing, by about 0.14 eV (12%) on average, and by up to 1.6 eV. Finer k-points moved 16 layers' energies by at most 0.02 eV (0.3% on average). The layer is a perfect crystal with at most three molecules in its cell, on a flat face. So small a cell can space the heads unevenly, which overstates a layer's crowding. A real layer has disordered chains, domains and pinholes, and may rebuild the face, as thiolates do on Cu, Ag and Au by binding adatoms. The search started from the stated form of the head, with acidic protons free to move, so another form may be lower. No barrier to forming the layer, or to its falling apart, was calculated. The energies leave out the entropy that a gas loses on binding, and any solvent, so they don't by themselves say which density forms. ", "face": {"name": "bare CoSi₂(111), ending in a Si–Co–Si trilayer", "made": "The slab was cut from the bulk crystal, with 3 Si–Co–Si trilayers. The lowest is held at the bulk's places. It keeps the lattice constants of r²SCAN+rVV10, and was relaxed again in each layer's own cell."}, "molecule": {"formula": "C₁₈H₃₈S", "smiles": "SCCCCCCCCCCCCCCCCCC", "R": "octadecyl"}, "equation": "R–SH → RS* + ½ H₂", "notation": "* marks what is on the face, and a negative energy is downhill from the clean face and the gas. A tilt is from the face's normal, and the thickness runs from the clean face's highest atom to each molecule's highest, both other than H, and is averaged over the cell's molecules. The change of work function is that of the vacuum level over the face, against that under the slab.", "layers": [{"molecules_per_nm²": 5.47, "area_per_molecule_Å²": 18.3, "molecules_in_the_cell": 2, "k_points": "7×7", "energy_per_area_in_rev-vdW-DF2_eV_per_nm²": -7.8, "work_function_of_the_clean_slab_eV": {"rev-vdW-DF2": 5.3, "r²SCAN+rVV10": 5.33, "optB88-vdW": 5.31, "BEEF-vdW": 5.36}, "thickness_Å": 20.6, "gauche_bonds_within_the_cell's_tails": 0, "each_molecule's_bonds_to_the_face_Å": ["S–Si 2.27, S–Co 2.42", "S–Si 2.21, S–Co 2.30"], "packings_relaxed_with_the_potential": 80, "DFT's_other_packings_above_it_eV_per_molecule": [0.02, 0.05, 0.06]}, {"molecules_per_nm²": 4.1, "area_per_molecule_Å²": 24.4, "molecules_in_the_cell": 2, "k_points": "6×6", "energy_per_area_in_rev-vdW-DF2_eV_per_nm²": -11.5, "work_function_of_the_clean_slab_eV": {"rev-vdW-DF2": 5.32, "r²SCAN+rVV10": 5.34, "optB88-vdW": 5.32, "BEEF-vdW": 5.37}, "thickness_Å": 18.4, "gauche_bonds_within_the_cell's_tails": 0, "each_molecule's_bonds_to_the_face_Å": ["S–Si 2.22, S–Co 2.33", "S–Si 2.23, S–Co 2.30"], "packings_relaxed_with_the_potential": 80, "DFT's_other_packings_above_it_eV_per_molecule": [0.13, 0.14]}, {"molecules_per_nm²": 3.28, "area_per_molecule_Å²": 30.5, "molecules_in_the_cell": 2, "k_points": "5×7", "energy_per_area_in_rev-vdW-DF2_eV_per_nm²": -9.6, "work_function_of_the_clean_slab_eV": {"rev-vdW-DF2": 5.32, "r²SCAN+rVV10": 5.34, "BEEF-vdW": 5.37}, "thickness_Å": 15.0, "gauche_bonds_within_the_cell's_tails": 0, "each_molecule's_bonds_to_the_face_Å": ["S–Si 2.22, S–Co 2.31", "S–Si 2.25, S–Co 2.30"], "packings_relaxed_with_the_potential": 80, "DFT's_other_packings_above_it_eV_per_molecule": [0.13, 0.19], "notes_on_the_results": {"doubts": ["optB88-vdW gave no energy, since one of its runs didn't converge or stopped."]}}], "between_the_densities": {"molecules_per_nm²_with_the_lowest_energy_per_molecule": {"rev-vdW-DF2": 3.28, "r²SCAN+rVV10": 3.28, "BEEF-vdW": 3.28}, "one_density_is_within_0.05_eV_of_the_lowest_in_every_method": true, "energy_of_each_added_molecule_eV": {"from 3.28 to 4.10 per nm²": {"rev-vdW-DF2": -2.4, "r²SCAN+rVV10": -2.5, "BEEF-vdW": -2.0}}, "note": "An added molecule's energy is a small difference between two layers, which magnifies their errors several times."}, "structure_of_one_layer": {"molecules_per_nm²": 4.1, "cell_Å": [[-7.506, 0.0, 0.0], [0.0, -6.5, 0.0], [0.0, 0.0, 54.0]], "atoms_Å": ["Si -1.88 -3.25 1.00 held", "Co -1.88 -1.08 1.77 held", "Si -3.75 -2.17 2.53 held", "Si -5.62 -1.13 4.05", "Co -7.53 -2.15 4.91", "Si -7.52 -0.00 5.75", "Si -3.70 -2.23 7.15", "Co -5.60 -3.28 7.91", "Si -5.55 -1.18 8.66", "Si -5.63 -3.25 1.00 held", "Co -5.63 -1.08 1.77 held", "Si 0.00 -2.17 2.53 held", "Si -1.87 -1.07 4.04", "Co -3.73 -2.21 4.87", "Si -3.75 -0.02 5.63", "Si -7.50 -2.14 7.21", "Co -1.84 -3.24 8.23", "Si -1.95 -1.04 8.61", "Si 0.00 0.00 1.00 held", "Co 0.00 -4.33 1.77 held", "Si -1.88 -5.42 2.53 held", "Si -3.76 -4.38 4.05", "Co -5.65 -5.46 4.86", "Si -5.64 -3.28 5.62", "Si -1.88 -5.39 7.22", "Co -3.78 -0.03 7.92", "Si -3.85 -4.42 8.66", "Si -3.75 0.00 1.00 held", "Co -3.75 -4.33 1.77 held", "Si -5.63 -5.42 2.53 held", "Si -7.51 -4.32 4.04", "Co -1.86 -5.40 4.91", "Si -1.85 -3.26 5.75", "Si -5.67 -5.48 7.15", "Co -7.53 0.03 8.21", "Si -7.41 -4.28 8.62", "S -2.53 -3.89 10.35", "C -3.32 -2.52 11.30", "C -2.35 -2.02 12.36", "C -2.80 -0.73 13.04", "C -1.88 -0.33 14.18", "C -2.25 1.00 14.83", "C -1.34 1.37 16.00", "C -1.70 2.70 16.66", "C -0.79 3.04 17.84", "C -1.14 4.37 18.52", "C -0.22 4.70 19.69", "C -0.55 6.02 20.39", "C 0.38 6.33 21.56", "C 0.05 7.65 22.26", "C 0.97 7.95 23.44", "C 0.64 9.26 24.15", "C 1.54 9.56 25.35", "C 1.22 10.89 26.03", "C 2.14 11.21 27.21", "H -3.60 -1.72 10.59", "H -4.25 -2.92 11.74", "H -1.36 -1.85 11.89", "H -2.19 -2.82 13.11", "H -3.83 -0.85 13.43", "H -2.84 0.08 12.28", "H -0.83 -0.29 13.82", "H -1.89 -1.13 14.96", "H -2.21 1.80 14.06", "H -3.30 0.96 15.18", "H -1.38 0.56 16.76", "H -0.29 1.40 15.66", "H -2.75 2.67 17.01", "H -1.65 3.51 15.91", "H -0.83 2.23 18.59", "H 0.26 3.08 17.50", "H -2.19 4.33 18.87", "H -1.10 5.18 17.77", "H -0.26 3.88 20.43", "H 0.83 4.73 19.33", "H -0.51 6.84 19.65", "H -1.60 5.99 20.74", "H 0.33 5.50 22.29", "H 1.43 6.36 21.20", "H -1.00 7.62 22.62", "H 0.10 8.48 21.53", "H 2.02 7.98 23.09", "H 0.92 7.12 24.17", "H 0.71 10.10 23.43", "H -0.42 9.24 24.48", "H 1.46 8.74 26.09", "H 2.60 9.56 25.02", "H 0.17 10.88 26.37", "H 1.29 11.70 25.28", "H 1.90 12.19 27.65", "H 3.19 11.24 26.89", "H 2.05 10.45 28.00", "S 0.59 -0.63 10.34", "C 1.59 0.53 11.35", "C 0.82 1.65 12.05", "C 1.60 2.09 13.29", "C 1.19 3.43 13.89", "C 2.06 3.79 15.10", "C 1.73 5.13 15.75", "C 2.65 5.46 16.92", "C 2.33 6.79 17.59", "C 3.26 7.12 18.76", "C 2.94 8.44 19.45", "C 3.87 8.76 20.62", "C 3.55 10.08 21.32", "C 4.47 10.38 22.50", "C 4.15 11.69 23.21", "C 5.07 11.98 24.39", "C 4.76 13.29 25.11", "C 5.68 13.56 26.30", "C 5.35 14.87 27.02", "H 2.04 -0.13 12.10", "H 2.41 0.93 10.73", "H -0.20 1.33 12.33", "H 0.70 2.51 11.35", "H 2.68 2.12 13.05", "H 1.51 1.30 14.07", "H 0.12 3.41 14.19", "H 1.27 4.22 13.12", "H 1.97 2.99 15.86", "H 3.13 3.79 14.79", "H 1.80 5.93 14.99", "H 0.67 5.13 16.09", "H 3.70 5.47 16.57", "H 2.58 4.65 17.67", "H 2.38 7.61 16.84", "H 1.28 6.79 17.95", "H 4.31 7.14 18.40", "H 3.22 6.30 19.50", "H 3.00 9.27 18.70", "H 1.89 8.43 19.80", "H 3.82 7.93 21.36", "H 4.92 8.78 20.26", "H 3.61 10.91 20.58", "H 2.49 10.06 21.67", "H 5.52 10.40 22.15", "H 4.41 9.55 23.23", "H 3.09 11.68 23.56", "H 4.21 12.53 22.48", "H 5.01 11.14 25.11", "H 6.12 12.00 24.03", "H 4.83 14.13 24.40", "H 3.71 13.27 25.46", "H 6.73 13.58 25.95", "H 5.61 12.72 27.01", "H 6.02 15.04 27.88", "H 4.32 14.87 27.40", "H 5.45 15.73 26.34"]}, "run_times": ["rev-vdW-DF2 relaxation of a molecule in VASP, with the learned potential PET-MAD-S choosing the steps, 2 runs (57 atoms): 484 to 577 s each on 32 vCPUs (AMD EPYC).", "single points of a molecule in VASP, in rev-vdW-DF2, optB88-vdW, BEEF-vdW (57 atoms): 556 s on 32 vCPUs (AMD EPYC).", "single points of a molecule in VASP, in r²SCAN+rVV10 (57 atoms): 564 s on 32 vCPUs (AMD EPYC).", "rev-vdW-DF2 relaxation of a molecule in VASP, with the learned potential PET-MAD-S choosing the steps (2 atoms): 160 s on 8 vCPUs (AMD EPYC).", "single points of a molecule in VASP, in rev-vdW-DF2, optB88-vdW, BEEF-vdW (2 atoms): 206 s on 8 vCPUs (AMD EPYC).", "single points of a molecule in VASP, in r²SCAN+rVV10 (2 atoms): 183 s on 8 vCPUs (AMD EPYC).", "search over packings with the learned potential PET-MAD-S and D3, 3 runs (139 to 157 atoms): 525 to 897 s each on 32 vCPUs (AMD EPYC, Intel Xeon).", "rev-vdW-DF2 relaxation in VASP, with the learned potential PET-MAD-S choosing the steps, 10 runs (139 to 157 atoms): 2,932 to 16,698 s each on 32 vCPUs (AMD EPYC, Intel Xeon).", "rev-vdW-DF2 relaxation in VASP, with the learned potential PET-MAD-S choosing the steps, 6 runs (27 to 45 atoms): 1,555 to 2,919 s each on 16 vCPUs (AMD EPYC).", "single points in VASP, in rev-vdW-DF2, optB88-vdW, BEEF-vdW, 3 runs (139 to 157 atoms): 4,513 to 5,709 s each on 32 vCPUs (AMD EPYC, Intel Xeon).", "single points in VASP, in r²SCAN+rVV10, 6 runs (27 to 157 atoms): 4,009 to 18,704 s each on 32 vCPUs (AMD EPYC, Intel Xeon).", "single points in VASP, in rev-vdW-DF2, with spin, 3 runs (139 to 157 atoms): 1,483 to 3,148 s each on 32 vCPUs (AMD EPYC, Intel Xeon).", "single points in VASP, in rev-vdW-DF2, optB88-vdW, BEEF-vdW, 3 runs (27 to 45 atoms): 3,692 to 12,377 s each on 16 vCPUs (AMD EPYC)."]}